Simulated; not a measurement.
{"property": "nucleation of a metal on a surface: a small cluster, flat against heaped", "metal": "Mo", "atoms": 5, "substrate": "monolayer MoTe₂", "series": ["Mo clusters on monolayer MoTe₂, by the number of atoms", "Clusters of 5 atoms on monolayer MoTe₂, by the metal", "Clusters of 5 Mo atoms, by the substrate"], "slab": "It's one free-standing layer. Its cell has 48 atoms.", "method": "Plane-wave PAW DFT in our DFT code, with a dipole correction, a 2×2 k-mesh and 0.03 eV of Gaussian smearing, from which the energies are extrapolated to none. r²SCAN+rVV10 (cutoff 450 eV) chose the structures. PBEsol (420 eV) and rev-vdW-DF2 (420 eV) relaxed those again wherever they give a value, with no wider search. Each of these has its own lattice constant. In our DFT code each final energy had a search for lower electronic states with collinear spins, which doesn't try every magnetic order. There is no spin–orbit, zero-point or thermal term, and no vibrations were calculated. The free atom is in each method's lowest state, which needn't be the real atom's.", "search": "The learned potentials PET-MAD-S v1.6.0 and PET-OMat-S v1.0.0 (with D3) and a third one relaxed 590 random, grown and altered starts, some of them as deep as the lone adatom, and any that split or came within 4.3 Å of its periodic image was dropped. r²SCAN+rVV10 at 450 eV on a 1×1 k-mesh shifted off Γ began to relax 21 of their low structures, and went on with 10, of which 3 had the full settings. A potential also chose some of the relaxations' steps, but every structure here ends on DFT's own forces (at most 0.06 eV/Å, or 0.08 in the other relaxed methods).", "definitions": "A cluster is heaped if an atom sits on top of others, or stands over 1.2 Å above one and clearly further from the slab, so an upright one counts. Any other is called flat, and can be tilted, puckered or even three-dimensional. Either may be a saddle. One under which a bond of the slab has parted counts apart, as reacted. Reactions, alloying and defects weren't searched for. But for their difference, the energies are of the lower of flat and heaped, and a positive binding is a gain.", "known_errors": "This method missed our own marks against measurements. In r²SCAN+rVV10, dimers' binding on metals had a median error of 47% (0.09 eV; always guessing the measured median gives 34%), too strong in 6 of 14, with the right sign in 10 of 11 changes over 0.1 eV. Lone atoms' binding, nearly all on metals, had a median error of 26% (0.53 eV; always guessing the measured median gives 15%), too strong in 21 of 26, with the right sign in 48 of 62 changes over 0.1 eV. Whether the flat cluster of six is the lower gave the observed wetting in 50 of 59 pairs, and wrongly said 'wets' in 9 and 'does not wet' in 0, while guessing that metals alone are wetted gets 50. No nitride, silica or passivated face was among these. A search of twice the effort from another seed, on 25 random pairs of this sort, ended over 0.1 eV lower for 8 of 129 structures and as much higher for 1 (by at most 1.2 eV, or 11% of that one's binding against free atoms). It found 6 forms that the first hadn't, and missed 3. With a denser mesh (and a metal one layer thicker) or a wider sheet, the binding per atom of 12 clusters of four against free atoms moved by at most 0.09 eV (2%). Heaped less flat moved by at most 0.11 eV (10% of its mean size), but for one case whose new search missed the lowest heap, by 2.0 eV.", "doubts": ["Some of these results are doubtful; see the notes after them."], "note": "Its flat form's atoms differ in height by 1.1 Å, so that form isn't a level layer.", "energies_eV": {"heaped less flat, for the whole cluster (positive if flat is lower)": {"r²SCAN+rVV10": -1.52, "PBEsol": -1.49, "rev-vdW-DF2": -1.4}, "binding per atom, against lone adatoms": {"r²SCAN+rVV10": -0.21, "PBEsol": 0.12, "rev-vdW-DF2": 0.01}, "binding of the last atom, against a lone adatom": {"r²SCAN+rVV10": 0.98, "PBEsol": 1.21, "rev-vdW-DF2": 1.12}, "energy per atom over the bulk metal": {"r²SCAN+rVV10": 2.96, "PBEsol": 2.89, "rev-vdW-DF2": 2.81}, "binding per atom, against free atoms": {"r²SCAN+rVV10": 3.03, "PBEsol": 4.23, "rev-vdW-DF2": 3.95}, "binding against two clusters, of 3 and 2 atoms": {"r²SCAN+rVV10": 3.73, "PBEsol": 4.36, "rev-vdW-DF2": 4.12}}, "agreement_on_the_sign": {"heaped less flat, for the whole cluster (positive if flat is lower)": "all 3 methods agree", "binding per atom, against lone adatoms": "the methods disagree"}, "reacted_over_the_lowest_intact_in_r²SCAN+rVV10_eV": -9.43, "structures_in_r²SCAN+rVV10": {"surface_cell_ang": [[14.16, 0.0], [7.08, 12.26]], "flat": {"shape": "three-dimensional", "raised_atoms": 0, "distances_between_neighbours_ang": [2.05, 2.06, 2.51, 2.53, 2.64, 2.64, 3.05], "each_atom's_nearest_in_the_slab_ang": ["Te 2.85, Te 3.19", "Te 2.65, Te 2.66, Te 2.81", "Te 2.82", "Te 2.84, Te 3.14", "Te 2.77"], "heights_over_the_clean_slab's_highest_atom_but_H_ang": [2.37, 1.57, 2.69, 2.37, 2.67], "largest_move_of_a_slab_atom_but_H_ang": 0.24, "bader_charge_e": 0.93, "atoms'_Hirshfeld_moments_muB": [-0.3, -0.1, -0.8, 0.9, 0.3], "moment_of_the_cell_muB": 0.0, "highest_filled_and_lowest_empty_level_on_the_mesh_from_the_vacuum_eV": [-4.06, -3.64], "binding_within_the_cluster_lifted_off_and_frozen_eV": 9.24, "binding_of_that_frozen_cluster_to_the_slab_eV": 4.4, "distance_to_its_periodic_image_ang": 9.7, "atoms_from_its_middle_ang": ["Mo -0.41 1.97 0.03", "Mo -0.52 -0.55 -0.76", "Mo 1.72 -0.20 0.35", "Mo 1.39 -2.19 0.04", "Mo -2.18 0.97 0.34"], "nearest_slab_atoms_ang": ["Te -0.68 -2.73 -2.26", "Te 1.30 0.64 -2.31", "Te -2.54 0.54 -2.37", "Te 2.90 -2.57 -2.34", "Te -0.67 3.56 -2.32", "Mo -0.61 -0.59 -4.01"]}, "heaped": {"shape": "three-dimensional", "raised_atoms": 1, "distances_between_neighbours_ang": [2.28, 2.28, 2.35, 2.35, 2.36, 2.61, 2.61, 2.81, 2.91], "each_atom's_nearest_in_the_slab_ang": ["Te 2.89", "Te 2.83", "Te 2.89", "Te 2.69, Te 2.69, Te 2.74", "Te 4.42"], "heights_over_the_clean_slab's_highest_atom_but_H_ang": [2.89, 2.53, 2.89, 1.65, 3.97], "largest_move_of_a_slab_atom_but_H_ang": 0.16, "bader_charge_e": 0.82, "atoms'_Hirshfeld_moments_muB": [1.0, -0.3, 1.0, 0.4, -0.2], "moment_of_the_cell_muB": 2.0, "highest_filled_and_lowest_empty_level_on_the_mesh_from_the_vacuum_eV": [-3.88, -3.5], "binding_within_the_cluster_lifted_off_and_frozen_eV": 10.65, "binding_of_that_frozen_cluster_to_the_slab_eV": 4.51, "distance_to_its_periodic_image_ang": 10.6, "atoms_from_its_middle_ang": ["Mo -0.70 -1.67 0.10", "Mo 1.37 -0.79 -0.26", "Mo 1.10 1.45 0.10", "Mo -1.04 0.60 -1.14", "Mo -0.72 0.42 1.19"], "nearest_slab_atoms_ang": ["Te 0.77 1.76 -2.75", "Te -1.15 -1.55 -2.75", "Te -2.93 1.69 -2.80", "Te 2.38 -1.38 -2.83"]}, "reacted": {"shape": "three-dimensional", "distances_between_neighbours_ang": [2.64, 2.81, 2.82, 2.83, 2.95, 3.02], "each_atom's_nearest_in_the_slab_ang": ["Mo 2.31, Te 2.66", "Mo 2.47, Te 2.74, Te 2.78, Te 2.80, Te 2.80, Mo 2.83", "Mo 2.60, Te 2.79, Mo 2.80, Te 2.82, Mo 2.83, Te 2.84", "Mo 2.73, Te 2.76, Te 2.77, Te 2.79, Mo 2.88, Te 2.88", "Mo 2.62, Mo 2.77, Te 2.78, Mo 2.79, Te 2.80, Te 2.81"], "heights_over_the_clean_slab's_highest_atom_but_H_ang": [-1.22, -2.1, -2.06, -2.21, -2.28], "slab_bonds_parted": {"Mo–Te": 10}, "largest_move_of_a_slab_atom_but_H_ang": 2.58, "bader_charge_e": 2.19, "atoms'_Hirshfeld_moments_muB": [0.0, 0.0, 0.0, 0.0, 0.0], "moment_of_the_cell_muB": 0.0, "highest_filled_and_lowest_empty_level_on_the_mesh_from_the_vacuum_eV": [-4.43, -4.27], "distance_to_its_periodic_image_ang": 8.9, "atoms_from_its_middle_ang": ["Mo 0.59 0.04 0.75", "Mo -2.08 0.06 -0.13", "Mo -0.85 -2.47 -0.08", "Mo -0.88 2.40 -0.24", "Mo 3.22 -0.03 -0.30"], "nearest_slab_atoms_ang": ["Mo 0.37 -0.03 -1.55", "Mo -3.58 -1.89 0.15", "Mo 1.74 -2.37 -0.21", "Mo 4.54 -2.08 0.66", "Te -1.31 -1.03 2.27", "Te 2.53 -1.16 2.16", "Te 0.50 2.34 2.15", "Mo 1.85 2.40 -0.29", "Te 0.46 2.34 -2.66", "Te 2.40 -1.27 -2.65", "Te -1.68 -1.28 -2.54", "Te -3.23 2.06 -1.70", "Te -2.91 1.92 1.79", "Te 4.23 2.19 -1.68", "Te 0.53 -4.30 -1.73", "Mo -1.19 -5.26 0.23", "Te 0.56 -3.97 1.88", "Mo 0.81 4.56 0.64", "Te -1.18 5.07 -1.29", "Te 5.64 -1.04 -1.56", "Te 3.88 1.98 1.70", "Mo 5.94 0.92 0.27", "Mo -3.22 4.12 0.28", "Mo -4.94 0.89 0.19", "Te -3.06 -4.11 -1.46", "Te -2.91 -3.94 1.95"]}}, "lone_adatom": {"binding_against_the_free_atom_eV": {"r²SCAN+rVV10": 3.24, "PBEsol": 4.11, "rev-vdW-DF2": 3.95}, "in_r²SCAN+rVV10": {"each_atom's_nearest_in_the_slab_ang": ["Mo 2.49, Mo 2.53, Mo 2.53, Te 2.71, Te 2.71, Te 2.71"], "heights_over_the_clean_slab's_highest_atom_but_H_ang": [-1.79], "largest_move_of_a_slab_atom_but_H_ang": 0.52, "bader_charge_e": 0.5, "atoms'_Hirshfeld_moments_muB": [0.3], "moment_of_the_cell_muB": 2.0, "highest_filled_and_lowest_empty_level_on_the_mesh_from_the_vacuum_eV": [-4.15, -4.01]}}, "free_atom's_unpaired_electrons": {"r²SCAN+rVV10": 6.0, "PBEsol": 6.0, "rev-vdW-DF2": 6.0, "HSE06+D3(BJ)": 6.0, "r²SCAN+rVV10 in VASP": 6.0}, "bulk_metal_cohesive_energy_eV": {"r²SCAN+rVV10": 5.99, "PBEsol": 7.12, "rev-vdW-DF2": 6.76}, "clean_slab_in_r²SCAN+rVV10": {"band_edges_from_the_vacuum_on_a_3x3_mesh_through_Gamma_eV": [-5.07, -3.9]}, "other_runs": "Those of the lone adatom, the clean slab and the other references are in this pair's record of two atoms, and each smaller cluster's in its own.", "notes_on_the_results": {"doubts": ["The lone adatom lies 1.8 Å below the slab's highest atom but H, and so in the surface or a hollow of it.", "In r²SCAN+rVV10 the lone adatom has sunk into the surface, while 5 of the 5 atoms of the cluster that the energies use lie over 1.5 Å higher. So its bindings against lone adatoms include the cost of bringing those up, and don't say how atoms bind when they meet on top of the surface.", "With 2, 3, 4 and 5 Mo a reacted structure lies lower in r²SCAN+rVV10, so the intact ones that the energies use are only metastable.", "The program questioned the state or energy of the flat cluster of 4 in r²SCAN+rVV10 (unconfirmed_state) and the heaped cluster of 4 in HSE06+D3(BJ) (unconfirmed_nonmagnetic_state)."]}, "run_times": ["relaxations with a learned potential, and not DFT, 5 runs (53 atoms): 2 to 27 s each on one shared H100.", "search for a cluster's structures on the learned potential PET-MAD-S v1.6.0 (53 atoms): 186 s on 8 vCPUs (Intel Xeon).", "search for a cluster's structures on the learned potential PET-OMat-S v1.0.0 (53 atoms): 215 s on 8 vCPUs (Intel Xeon).", "r²SCAN+rVV10 points of a first look at a cluster, in our DFT code, 12 runs (53 atoms): 381 to 2,631 s each on 8 vCPUs (AMD EPYC, Intel Xeon).", "r²SCAN+rVV10 points of a first look at a cluster (first steps chosen on PET-OMat-S v1.0.0, corrected to them), in our DFT code, 4 runs (53 atoms): 581 to 2,803 s each on 8 vCPUs (AMD EPYC, Intel Xeon).", "r²SCAN+rVV10 points of a first look at a cluster (first steps chosen on PET-MAD-S v1.6.0, corrected to them), in our DFT code, 3 runs (53 atoms): 372 to 980 s each on 8 vCPUs (AMD EPYC, Intel Xeon).", "r²SCAN+rVV10 points that relax a cluster, in our DFT code, 6 runs (53 atoms): 210 to 1,766 s each on 8 vCPUs (AMD EPYC, AMD EPYC 9755, Intel Xeon).", "r²SCAN+rVV10 points that relax a cluster (first steps chosen on PET-OMat-S v1.0.0, corrected to them), in our DFT code (53 atoms): 1,001 s on 8 vCPUs (AMD EPYC 9755).", "r²SCAN+rVV10 points that relax a cluster (first steps chosen on PET-MAD-S v1.6.0, corrected to them), in our DFT code (53 atoms): 1,636 s on 8 vCPUs (Intel Xeon).", "r²SCAN+rVV10 points that relax a cluster, with the search for lower states, in our DFT code, 2 runs (53 atoms): 770 to 1,172 s each on 16 vCPUs (AMD EPYC, AMD EPYC 9755).", "search for a cluster's structures at the lone adatom's depth, on the learned potential PET-MAD-S v1.6.0, 2 runs (53 atoms): 109 to 119 s each on 16 vCPUs (AMD EPYC, Intel Xeon).", "search for a cluster's structures at the lone adatom's depth, on the learned potential PET-OMat-S v1.0.0, 2 runs (53 atoms): 68 to 83 s each on 16 vCPUs (Intel Xeon).", "r²SCAN+rVV10 points of a first look at a cluster (first steps chosen on PET-MAD-S v1.6.0, corrected to them), in our DFT code (53 atoms): 33 s on one H100.", "r²SCAN+rVV10 points of a first look at a cluster (first steps chosen on PET-OMat-S v1.0.0, corrected to them), in our DFT code (53 atoms): 24 s on one H100.", "r²SCAN+rVV10 points that relax a cluster (first steps chosen on PET-OMat-S v1.0.0, corrected to them), in our DFT code (53 atoms): 39 s on one H100.", "r²SCAN+rVV10 points that relax a cluster (first steps chosen on PET-MAD-S v1.6.0, corrected to them), in our DFT code (53 atoms): 44 s on one H100.", "r²SCAN+rVV10 points that relax a cluster, with the search for lower states (first steps chosen on PET-OMat-S v1.0.0, corrected to them), in our DFT code (53 atoms): 49 s on one H100.", "PBEsol points that relax a cluster, with the search for lower states, in our DFT code, 2 runs (53 atoms): 322 to 481 s each on 16 vCPUs (AMD EPYC).", "rev-vdW-DF2 points that relax a cluster, with the search for lower states, in our DFT code, 2 runs (53 atoms): 382 to 1,393 s each on 16 vCPUs (AMD EPYC, AMD EPYC 9755).", "r²SCAN+rVV10 single points of a cluster lifted off its slab, with the search for lower states, in our DFT code, 2 runs (5 atoms): 284 to 540 s each on 8 vCPUs (AMD EPYC 9755)."]}